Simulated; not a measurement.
{"material": "Pm-3m LaCd(100) on Pmn2₁ AgCu₂PS₄(010)", "family": "metals on semiconductors and insulators", "design": {"substrate": "AgCu2PS4", "film": "LaCd", "fit": 1}, "method": "One abrupt interface between two stoichiometric slabs in vacuum, at 0 K, with the film strained to the substrate. Indices are on the axes of each space group's standard setting. Each crystal was relaxed beforehand in r²SCAN+rVV10 in VASP. The learned potential PET-MAD ranked its faces and endings, and with D3 chose the arrangement, and but for magnetic metals and some other magnets set the film's thinning and inner displacements and each slab's far face, which DFT holds as they are. r²SCAN+rVV10 in our DFT code (PAW, 480 eV, dipole correction) relaxed up to 6 Å on each side of the interface, and the same atoms of each slab alone, for up to three pairs of endings. The values are those of the pair with the highest work of separation less the cost of its two cuts, which is the potential's less what the bare slabs gain in DFT. Band edges are those of the unstrained bulk crystals in HSE06, plus any spin–orbit shift from r²SCAN in VASP, lined up by the atoms' potentials in each slab's middle, and followed to the interface along any field there.", "check_against_measurements": {"summary": "The barriers were compared with published measurements on 249 pairs, whatever face was measured and with a pair's two barriers related by its measured gap, and were 0.45 eV off for electrons and 0.53 for holes (root mean square), with the largest misses on wide gaps. Their differences between two substrates under one metal beat predicting none, though for electrons only narrowly without the gaps of over 5 eV, but those between two metals on one substrate didn't: they were 0.44 eV off against 0.38, though 70% of those measured at 0.2 eV or more had the right sign. The works were compared with those of 62 pairs, mostly from liquid drops on ceramics or glass and then raised by 28% (the median by which the solid metals' calculated surface energies exceed their liquids' measured surface tensions), and were 0.76 J/m² too high on average, most of all on nitrides, SiC and diamond, and their differences were worse than predicting none (1.04 against 0.54 J/m²). The dipole is unchecked. Where two metals' barriers were calculated to differ by 0.65 eV or more, the measured difference was typically a third of that, so a ranking of metals is the calculation's, and may not hold in real contacts. The 25 electron barriers that were calculated at 0.6 eV or less, with 1.5 eV or more for holes, were 0.5 eV too low on average. About a fifth of the library was added after this comparison: most of its magnets, ordered alloys and semimetals, every crystal of over 24 atoms, and those with Pr, Nd or a noble gas. Eleven electron barriers with those metals, seven of them Cr's, were then 0.77 eV off, or 0.43 without Cr on BN, which was 2.2 eV too low. Three more were stopped unfinished.", "properties": {"electron barrier": {"bar": "missed, with an error in a change of substrate of 0.63 eV, against a bar of 0.40 and 1.31 for predicting no change", "least_change_taken_as_resolved": "0.65 eV"}, "hole barrier": {"bar": "missed, with an error in a change of substrate of 0.80 eV, against a bar of 0.40 and 1.71 for predicting no change", "least_change_taken_as_resolved": "0.8 eV"}}, "failed": {"a barrier's change between two metals on one substrate": "an error of 0.44 eV, against a bar of 0.40 and 0.38 for predicting no change", "work of separation": "an error in a change of 1.04 J/m², against a bar of 0.45 and 0.54 for predicting no change"}}, "known_limit": "Against measurements of liquid metals on crystals with a gap, this method's works of separation did worse than predicting no change. They are those of ideal, clean faces, and can be many times the measured ones, above all on diamond, SiC and nitrides.", "warnings": ["Nothing tests how far the two crystals would react in time, or whether this interface could be grown. Other faces, endings or oxygen contents can give very different values."], "caution": "Some of these results are doubtful; see the notes after them.", "substrate": {"formula": "AgCu2PS4", "space_group": "Pmn2_1", "lattice_lengths_A": [7.581, 6.244, 6.148], "face": "(010)", "cells_in_the_ending": 1, "outer_planes_before_relaxing": "Cu₂S₂, PS at 0.8 Å, AgS at 1.2 Å, AgS at 3.0 Å", "on_the_relaxed_bare_face": "each element's outermost atom lies at a depth of 0.0 Å for S, 0.8 Å for Cu, 0.9 Å for P and 1.2 Å for Ag", "hse06_gap_eV": 2.49, "r2scan_rvv10_gap_without_spin_orbit_coupling_eV": 1.58, "spin_orbit_coupling_included": true, "bare_ionisation_energy_eV": 5.96, "bare_electron_affinity_eV": 3.46}, "film": {"formula": "LaCd", "space_group": "Pm-3m", "lattice_lengths_A": [3.905, 3.905, 3.905], "face": "(100)", "cells_in_the_ending": 1, "outer_planes_before_relaxing": "La, Cd at 2.0 Å", "on_the_relaxed_bare_face": "each element's outermost atom lies at a depth of 0.0 Å for La and 1.7 Å for Cd", "note": "The lattice lengths are the unstrained crystal's, and the bare levels the strained film's.", "bare_work_function_eV": 2.82}, "fit": "6 cells of LaCd(100) on 2 of AgCu₂PS₄(010), with [010] along [100], in 93.2 Å² and 132 atoms; the film is strained by +5.0% and −2.9% in the plane and −1.9% along its normal", "values": {"electron_barrier_eV": 1.48, "hole_barrier_eV": 1.02, "work_of_separation_J_per_m2": 3.95, "shortest_distance_across_A": 2.69, "interface_dipole_eV": -2.12}, "standard_errors": {}, "definitions": {"electron_barrier_eV": "The substrate's conduction edge less the Fermi level.", "hole_barrier_eV": "The Fermi level less the substrate's valence edge.", "work_of_separation_J_per_m2": "The energy to part the interface into two relaxed slabs, with the film still strained.", "shortest_distance_across_A": "The shortest distance between an atom of the substrate and one of the film.", "interface_dipole_eV": "How far joining raises the film's levels against the substrate's, from where a common vacuum level puts them."}, "search": ["the learned potential PET-MAD, with D3's dispersion, relaxed 32 placings of 2 pairs of endings, and has a work of separation of 3.89 J/m² for this one", "AgCu₂PS₄ ends, before relaxing and in one cell of its face, in Cu₂S₂, PS at 0.8 Å, AgS at 1.2 Å, AgS at 3.0 Å", "LaCd ends, before relaxing and in one cell of its face, in La, Cd at 2.0 Å"], "other_endings": [], "bonding": "shortest distance across 2.69 Å (Cd–S, the film's atom first); contacts within 1.17 times their covalent radii and 0.7 Å of both atoms' shortest: Cd–S 4.3 per nm² at 2.69–2.79 Å, La–S 26.8 per nm² at 2.78–3.02 Å, La–P 2.1 per nm² at 2.87–2.97 Å, La–Cu 4.3 per nm² at 3.17–3.53 Å, La–Ag 2.1 per nm² at 3.23–3.40 Å", "structure": {"cell_A": [[0.0, 7.581, 0.0], [-12.296, 0.0, 0.0], [0.0, 0.0, 43.2]], "symbols": "S S Cu Cu S P Ag S S Ag P S Cu Cu S S S S Cu Cu S P Ag S S Ag P S Cu Cu S S S S Cu Cu S P Ag S S Ag P S Cu Cu S S S S Cu Cu S P Ag S S Ag P S Cu Cu S S S S Cu Cu S P Ag S S Ag P S Cu Cu S S S S Cu Cu S P Ag S S Ag P S Cu Cu S S Cd La Cd La Cd La Cd La Cd La Cd La Cd La Cd La Cd La Cd La Cd La Cd La Cd La Cd La Cd La Cd La Cd La Cd La", "substrate_atoms": 96, "positions_from_the_learned_potential_A": [[-0.81, 2.13, 7.33], [-0.81, 5.48, 7.34], [-2.88, 1.99, 8.13], [-2.89, 5.6, 8.13], [-4.13, 3.8, 7.83], [-0.05, 3.8, 8.23], [-6.21, 0.01, 8.57], [-3.68, 0.01, 8.75], [-0.53, 3.79, 10.29], [-3.07, 3.79, 10.3], [-3.1, 0.0, 10.74], [-1.04, 7.58, 10.94], [-6.14, 1.93, 11.47], [-6.14, 5.64, 11.47], [-3.87, 1.7, 11.64], [-3.87, 5.89, 11.64], [-0.79, 2.12, 13.63], [-0.79, 5.47, 13.63], [-3.04, 1.88, 13.78], [-3.04, 5.71, 13.78], [-4.11, 3.79, 14.37], [-0.02, 3.79, 14.58], [-6.14, 0.0, 14.82], [-3.64, 0.0, 14.93], [-0.56, 3.79, 16.58], [-3.06, 3.79, 16.68], [-3.1, 0.0, 16.93], [-1.04, 0.0, 17.13], [-6.12, 1.92, 17.73], [-6.12, 5.67, 17.73], [-3.86, 1.68, 17.87], [-3.86, 5.91, 17.87], [-0.72, 2.17, 19.91], [-0.74, 5.45, 19.88], [-2.97, 2.09, 19.91], [-3.02, 5.47, 19.99], [-4.04, 3.72, 21.08], [-12.21, 3.83, 20.85], [-6.02, 7.56, 20.71], [-3.54, 0.02, 20.77], [-0.43, 3.93, 22.88], [-4.34, 5.34, 23.19], [-3.54, 0.26, 22.82], [-1.4, 0.18, 23.3], [-4.2, 2.51, 23.21], [-6.62, 3.81, 23.37], [-3.42, 2.18, 25.52], [-3.4, 5.86, 25.73], [-6.96, 2.13, 7.33], [-6.96, 5.48, 7.34], [-9.03, 1.99, 8.13], [-9.03, 5.6, 8.13], [-10.28, 3.8, 7.83], [-6.2, 3.8, 8.23], [-0.06, 0.01, 8.57], [-9.83, 0.01, 8.75], [-6.68, 3.79, 10.29], [-9.22, 3.79, 10.3], [-9.24, 0.0, 10.74], [-7.18, 7.58, 10.94], [-12.28, 1.93, 11.47], [-12.29, 5.64, 11.47], [-10.02, 1.7, 11.64], [-10.02, 5.89, 11.64], [-6.93, 2.12, 13.63], [-6.93, 5.47, 13.63], [-9.19, 1.88, 13.78], [-9.19, 5.71, 13.78], [-10.26, 3.79, 14.37], [-6.17, 3.79, 14.58], [-12.28, 0.0, 14.82], [-9.79, 0.0, 14.93], [-6.71, 3.79, 16.58], [-9.21, 3.79, 16.68], [-9.25, 0.0, 16.93], [-7.19, 0.0, 17.13], [-12.27, 1.92, 17.73], [-12.27, 5.67, 17.73], [-10.01, 1.68, 17.87], [-10.01, 5.91, 17.87], [-6.89, 2.15, 19.94], [-6.87, 5.39, 19.93], [-9.15, 1.98, 19.98], [-9.11, 5.62, 19.94], [-10.11, 3.83, 20.84], [-6.26, 3.77, 21.14], [-0.0, 7.58, 21.02], [-9.72, 7.56, 20.88], [-7.43, 2.23, 24.88], [-9.2, 2.41, 22.83], [-10.3, 0.07, 22.91], [-7.4, 5.71, 24.88], [-11.8, 1.79, 23.5], [-11.88, 6.06, 23.52], [-11.49, 2.1, 25.8], [-11.51, 5.87, 25.8], [-11.57, 2.09, 35.87], [-1.32, 0.19, 34.1], [-11.56, 2.1, 32.16], [-1.33, 0.2, 30.3], [-11.57, 2.14, 28.51], [-1.34, 0.21, 26.2], [-7.47, 2.09, 35.87], [-9.52, 0.19, 34.1], [-7.47, 2.1, 32.16], [-9.5, 0.2, 30.21], [-7.51, 1.98, 28.28], [-9.41, 0.18, 25.55], [-3.37, 2.09, 35.87], [-5.42, 0.19, 34.1], [-3.37, 2.1, 32.16], [-5.42, 0.22, 30.09], [-3.3, 2.11, 28.4], [-5.39, 0.2, 25.11], [-11.57, 5.88, 35.87], [-1.32, 3.98, 34.1], [-11.56, 5.89, 32.16], [-1.34, 3.98, 30.23], [-11.57, 5.86, 28.52], [-1.3, 3.99, 25.73], [-7.47, 5.88, 35.87], [-9.52, 3.98, 34.1], [-7.47, 5.89, 32.16], [-9.42, 4.0, 30.21], [-7.51, 6.02, 28.28], [-9.41, 3.99, 26.09], [-3.37, 5.88, 35.87], [-5.42, 3.98, 34.1], [-3.37, 5.89, 32.16], [-5.47, 3.99, 30.23], [-3.31, 5.88, 28.46], [-5.45, 3.99, 26.26]], "relaxed_positions_A": [[-0.81, 2.13, 7.33], [-0.81, 5.48, 7.34], [-2.88, 1.99, 8.13], [-2.89, 5.6, 8.13], [-4.13, 3.8, 7.83], [-0.05, 3.8, 8.23], [-6.21, 0.01, 8.57], [-3.68, 0.01, 8.75], [-0.53, 3.79, 10.29], [-3.07, 3.79, 10.3], [-3.1, 0.0, 10.74], [-1.04, 7.58, 10.94], [-6.14, 1.93, 11.47], [-6.14, 5.64, 11.47], [-3.87, 1.7, 11.64], [-3.87, 5.89, 11.64], [-0.79, 2.12, 13.63], [-0.79, 5.47, 13.63], [-3.04, 1.88, 13.78], [-3.04, 5.71, 13.78], [-4.11, 3.79, 14.37], [-0.02, 3.79, 14.58], [-6.14, 0.0, 14.82], [-3.64, 0.0, 14.93], [-0.56, 3.79, 16.58], [-3.06, 3.79, 16.68], [-3.1, 0.0, 16.93], [-1.04, 0.0, 17.13], [-6.12, 1.92, 17.73], [-6.12, 5.67, 17.73], [-3.86, 1.68, 17.87], [-3.86, 5.91, 17.87], [-0.74, 2.08, 19.91], [-0.78, 5.48, 19.89], [-3.02, 2.02, 19.97], [-3.06, 5.51, 20.05], [-4.08, 3.71, 21.07], [-12.28, 3.8, 20.79], [-6.35, 7.44, 21.24], [-3.78, 0.0, 20.8], [-0.46, 3.8, 22.82], [-4.85, 5.38, 23.25], [-3.83, 0.3, 22.84], [-1.84, 0.12, 23.48], [-4.31, 2.63, 23.19], [-6.74, 3.47, 23.17], [-3.88, 2.37, 25.52], [-4.02, 6.18, 25.93], [-6.96, 2.13, 7.33], [-6.96, 5.48, 7.34], [-9.03, 1.99, 8.13], [-9.03, 5.6, 8.13], [-10.28, 3.8, 7.83], [-6.2, 3.8, 8.23], [-0.06, 0.01, 8.57], [-9.83, 0.01, 8.75], [-6.68, 3.79, 10.29], [-9.22, 3.79, 10.3], [-9.24, 0.0, 10.74], [-7.18, 7.58, 10.94], [-12.28, 1.93, 11.47], [-12.29, 5.64, 11.47], [-10.02, 1.7, 11.64], [-10.02, 5.89, 11.64], [-6.93, 2.12, 13.63], [-6.93, 5.47, 13.63], [-9.19, 1.88, 13.78], [-9.19, 5.71, 13.78], [-10.26, 3.79, 14.37], [-6.17, 3.79, 14.58], [-12.28, 0.0, 14.82], [-9.79, 0.0, 14.93], [-6.71, 3.79, 16.58], [-9.21, 3.79, 16.68], [-9.25, 0.0, 16.93], [-7.19, 0.0, 17.13], [-12.27, 1.92, 17.73], [-12.27, 5.67, 17.73], [-10.01, 1.68, 17.87], [-10.01, 5.91, 17.87], [-6.86, 2.05, 19.85], [-6.88, 5.34, 19.87], [-9.17, 1.83, 20.02], [-9.17, 5.77, 20.01], [-10.19, 3.82, 20.64], [-6.29, 3.68, 21.0], [-0.17, 7.52, 21.35], [-9.01, 7.58, 21.43], [-8.01, 2.52, 24.81], [-9.39, 2.69, 22.73], [-10.52, -0.04, 22.98], [-7.89, 6.1, 25.48], [-11.88, 1.74, 23.42], [-11.73, 5.71, 23.45], [-12.07, 2.34, 25.69], [-12.04, 6.14, 25.73], [-11.91, 2.29, 36.0], [-1.67, 0.39, 34.23], [-11.91, 2.29, 32.29], [-1.66, 0.42, 30.3], [-11.9, 2.42, 28.46], [-1.86, 0.46, 26.34], [-7.82, 2.29, 36.0], [-9.87, 0.39, 34.23], [-7.81, 2.29, 32.29], [-9.92, 0.41, 30.26], [-7.94, 2.15, 28.34], [-9.94, 0.47, 25.86], [-3.72, 2.29, 36.0], [-5.77, 0.39, 34.23], [-3.71, 2.29, 32.29], [-5.75, 0.42, 30.13], [-3.61, 2.59, 28.48], [-5.93, 0.42, 24.8], [-11.91, 6.08, 36.0], [-1.67, 4.18, 34.23], [-11.91, 6.09, 32.29], [-1.59, 4.17, 30.37], [-11.93, 5.99, 28.47], [-1.82, 4.28, 26.03], [-7.82, 6.08, 36.0], [-9.87, 4.18, 34.23], [-7.81, 6.09, 32.29], [-9.74, 4.23, 30.21], [-7.98, 6.31, 28.26], [-9.96, 4.25, 26.14], [-3.72, 6.08, 36.0], [-5.77, 4.18, 34.23], [-3.71, 6.09, 32.29], [-5.94, 4.17, 30.24], [-3.59, 5.81, 28.56], [-5.93, 4.18, 26.24]], "largest_force_eV_per_A": 0.063}, "notes_on_the_results": {"warnings": ["The joined cell has rearranged, moving an atom of S in AgCu₂PS₄ by 2.7 Å and an atom of La in LaCd by 1.8 Å, and another search could end elsewhere.", "The crystals have begun to react or mix, and the values include that. These atoms have lost at least half of their shortest bonds to their own crystal, and are bonded to the other: 1 Ag of AgCu₂PS₄ (from S to La), 2 P of AgCu₂PS₄ (from S to La), 1 S of AgCu₂PS₄ (from Cu to La), 1 Cu of AgCu₂PS₄ (from S to La), 2 S of AgCu₂PS₄ (from P to La), 2 S of AgCu₂PS₄ (from Cu to Cd) and 2 S of AgCu₂PS₄ (from P to Cd).", "In the joined cell, through much of the slab of LaCd, some distances between neighbours have changed by about 0.4 Å beyond any strain, so it may no longer have the structure that is named."]}, "run_times": ["structure search with the learned potential PET-MAD and D3 (132 atoms): 311 s on 16 vCPUs (Intel Xeon).", "r²SCAN+rVV10 potentials and edges of a bulk crystal in our DFT code (16 atoms): 9 s on 16 vCPUs (AMD EPYC).", "HSE06 band edges of a bulk crystal in our DFT code (16 atoms): 15 s on 16 vCPUs (AMD EPYC).", "r²SCAN+rVV10 relaxation of a slab in our DFT code, 2 runs (96 to 132 atoms): 122 to 940 s each on 16 vCPUs (Intel Xeon).", "r²SCAN+rVV10 single point of a slab in our DFT code, 2 runs (96 to 132 atoms): 73 to 380 s each on 16 vCPUs (AMD EPYC, Intel Xeon).", "r²SCAN+rVV10 relaxation of a slab in our DFT code (36 atoms): 135 s on 16 vCPUs (Intel Xeon).", "r²SCAN+rVV10 single point of a slab in our DFT code (36 atoms): 521 s on 16 vCPUs (Intel Xeon)."]}